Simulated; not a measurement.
{"material": "P4/nmm AgLaOS(102) on F-43m InP(110)", "family": "junctions of semiconductors and insulators", "design": {"substrate": "InP", "film": "AgLaOS", "fit": 1}, "method": "One abrupt interface between two stoichiometric slabs in vacuum, at 0 K, with the film strained to the substrate. Indices are on the axes of each space group's standard setting. Each crystal was relaxed beforehand in r²SCAN+rVV10 in VASP. The learned potential PET-MAD ranked its faces and endings, and with D3 chose the arrangement, and but for magnetic metals and some other magnets set the film's thinning and inner displacements and each slab's far face, which DFT holds as they are. r²SCAN+rVV10 in our DFT code (PAW, 480 eV, dipole correction) relaxed up to 6 Å on each side of the interface, and the same atoms of each slab alone, for up to three pairs of endings. The values are those of the pair with the highest work of separation less the cost of its two cuts, which is the potential's less what the bare slabs gain in DFT. Band edges are those of the unstrained bulk crystals in HSE06, plus any spin–orbit shift from r²SCAN in VASP, lined up by the atoms' potentials in each slab's middle, and followed to the interface along any field there.", "check_against_measurements": {"summary": "The valence offsets were compared with published measurements on 103 pairs, whatever face was measured, and the conduction offsets on 40, many of them derived from measured gaps. They were 0.91 and 0.93 eV off (root mean square). Half of the valence offsets were within 0.38 eV, but 19 missed by over 1 eV, and the worst by 3.9 eV. Sorted afterwards, those with a face that is said to be made neutral by a partly filled plane, or with a warning of a field, did no better than predicting no change, and those with a gap of over 6 eV were about 1.2 eV off. The work and the dipole are unchecked. About a fifth of the library was added after this comparison: most of its magnets, ordered alloys and semimetals, every crystal of over 24 atoms, and those with Pr, Nd or a noble gas.", "properties": {"valence offset": {"bar": "missed, with a mean error in a change of 0.92 eV, against a bar of 0.35 and 1.76 for predicting no change", "least_change_taken_as_resolved": "0.95 eV"}, "conduction offset": {"bar": "missed, with a mean error in a change of 0.70 eV, against a bar of 0.35 and 1.42 for predicting no change", "least_change_taken_as_resolved": "0.95 eV"}}}, "known_limit": "Our DFT code often warns that a k-mesh, which is shifted off Γ, lacks the crystal's symmetry. For 107 bulk crystals with that warning, the HSE06 gaps were within 0.1 eV of VASP's. Its effect on the slabs is untested.", "warnings": ["Nothing tests how far the two crystals would react in time, or whether this interface could be grown. Other faces, endings or oxygen contents can give very different values."], "substrate": {"formula": "InP", "space_group": "F-43m", "lattice_lengths_A": [5.886, 5.886, 5.886], "face": "(110)", "cells_in_the_ending": 1, "outer_planes_before_relaxing": "InP, InP at 2.1 Å", "on_the_relaxed_bare_face": "each element's outermost atom lies at a depth of 0.0 Å for P and 0.7 Å for In", "hse06_gap_eV": 1.38, "r2scan_rvv10_gap_without_spin_orbit_coupling_eV": 1.06, "spin_orbit_coupling_included": true, "bare_ionisation_energy_eV": 5.62, "bare_electron_affinity_eV": 4.24}, "film": {"formula": "AgLaOS", "space_group": "P4/nmm", "lattice_lengths_A": [4.052, 4.052, 9.009], "face": "(102)", "cells_in_the_ending": 1, "outer_planes_before_relaxing": "AgO, S at 0.3 Å, La₂ at 0.8 Å, S at 1.2 Å", "on_the_relaxed_bare_face": "each element's outermost atom lies at a depth of 0.0 Å for O, 0.3 Å for S, 0.3 Å for Ag and 0.7 Å for La", "note": "The lattice lengths are the unstrained crystal's, and the bare levels the strained film's.", "hse06_gap_eV": 2.39, "r2scan_rvv10_gap_without_spin_orbit_coupling_eV": 1.77, "spin_orbit_coupling_included": true, "bare_ionisation_energy_eV": 5.29, "bare_electron_affinity_eV": 2.89}, "fit": "1 cell of AgLaOS(102) on 2 of InP(110), with [010] along [1-10], in 49.0 Å² and 92 atoms; the film is strained by +2.7% and −2.9% in the plane and +0.3% along its normal", "values": {"valence_offset_eV": -0.61, "conduction_offset_eV": 0.4, "work_of_separation_J_per_m2": 0.82, "shortest_distance_across_A": 2.23, "interface_dipole_eV": -0.94, "alignment": "straddling (type I), with the lower conduction edge in InP and the higher valence edge in InP"}, "standard_errors": {}, "definitions": {"valence_offset_eV": "The film's valence edge less the substrate's.", "conduction_offset_eV": "The film's conduction edge less the substrate's.", "work_of_separation_J_per_m2": "The energy to part the interface into two relaxed slabs, with the film still strained.", "shortest_distance_across_A": "The shortest distance between an atom of the substrate and one of the film.", "interface_dipole_eV": "How far joining raises the film's levels against the substrate's, from where a common vacuum level puts them."}, "search": ["the learned potential PET-MAD, with D3's dispersion, relaxed 32 placings, and has a work of separation of 0.81 J/m² for this one", "InP ends, before relaxing and in one cell of its face, in InP, InP at 2.1 Å", "AgLaOS ends, before relaxing and in one cell of its face, in AgO, S at 0.3 Å, La₂ at 0.8 Å, S at 1.2 Å"], "other_endings": [], "bonding": "shortest distance across 2.23 Å (O–In, the film's atom first); contacts within 1.17 times their covalent radii and 0.7 Å of both atoms' shortest: O–In 2.0 per nm² at 2.23 Å, S–In 2.0 per nm² at 2.86 Å, Ag–In 2.0 per nm² at 3.12 Å, La–P 6.1 per nm² at 3.18–3.34 Å", "structure": {"cell_A": [[4.162, 0.0, 0.0], [0.0, 11.772, 0.0], [0.0, 0.0, 53.76]], "symbols": "In P In P In P In P In P In P In P In P In P In P In P In P In P In P In P In P In P In P In P In P In P In P Ag O S La La S Ag O Ag O S La La S Ag O Ag O S La La S Ag O Ag O S La La S Ag O Ag O S La La S Ag O Ag O S La La S Ag O", "substrate_atoms": 44, "positions_from_the_learned_potential_A": [[4.16, 11.35, 7.74], [2.08, 4.23, 7.08], [2.08, 2.93, 9.3], [0.0, 1.47, 9.4], [0.0, 11.75, 11.49], [2.08, 4.38, 11.43], [2.08, 2.94, 13.54], [0.0, 1.47, 13.54], [0.0, 0.0, 15.62], [2.08, 4.41, 15.62], [2.08, 2.94, 17.7], [0.0, 1.47, 17.7], [0.0, 0.0, 19.78], [2.08, 4.41, 19.78], [2.08, 2.94, 21.86], [0.0, 1.47, 21.86], [4.16, 11.63, 23.85], [2.08, 4.57, 23.83], [2.08, 2.96, 25.75], [4.16, 1.54, 25.71], [4.16, 0.23, 27.81], [2.08, 3.93, 28.03], [4.16, 5.47, 7.74], [2.08, 10.12, 7.08], [2.08, 8.82, 9.3], [0.0, 7.35, 9.4], [0.0, 5.87, 11.49], [2.08, 10.27, 11.43], [2.08, 8.83, 13.54], [0.0, 7.36, 13.54], [0.0, 5.89, 15.62], [2.08, 10.3, 15.62], [2.08, 8.83, 17.7], [0.0, 7.36, 17.7], [0.0, 5.89, 19.78], [2.08, 10.3, 19.78], [2.08, 8.83, 21.86], [0.0, 7.36, 21.86], [4.16, 6.02, 24.04], [2.08, 10.16, 24.03], [2.08, 8.87, 26.31], [4.16, 7.33, 26.31], [4.16, 5.31, 27.97], [2.08, 10.54, 28.25], [2.08, 4.39, 46.4], [2.08, 10.28, 46.68], [2.08, 6.99, 46.4], [2.08, 0.69, 45.93], [4.16, 9.39, 45.98], [4.16, 3.04, 45.85], [4.16, 5.89, 45.24], [4.16, 11.56, 45.2], [2.08, 7.03, 43.72], [2.08, 1.13, 43.68], [2.09, 9.63, 43.37], [2.08, 3.4, 43.02], [4.16, 0.24, 42.86], [0.0, 5.77, 42.57], [4.16, 8.37, 42.22], [4.16, 2.49, 42.24], [2.08, 9.71, 40.71], [2.08, 3.83, 40.72], [2.08, 0.54, 40.38], [2.08, 6.06, 40.01], [0.0, 2.93, 39.92], [0.0, 8.46, 39.56], [0.0, 11.07, 39.21], [4.16, 5.16, 39.22], [2.08, 0.57, 37.68], [2.08, 6.46, 37.69], [2.08, 3.17, 37.35], [2.08, 8.69, 36.99], [0.0, 5.56, 36.9], [0.0, 11.09, 36.54], [0.0, 1.93, 36.19], [4.16, 7.79, 36.2], [2.08, 3.09, 34.64], [2.08, 9.15, 34.69], [2.08, 5.82, 34.45], [2.08, 11.37, 33.94], [4.16, 8.21, 33.91], [0.0, 1.98, 33.36], [0.0, 4.6, 33.43], [4.16, 10.46, 33.18], [2.08, 5.69, 31.79], [2.08, 0.01, 31.57], [2.08, 8.39, 31.33], [2.07, 2.15, 30.67], [4.16, 10.74, 30.88], [0.0, 4.64, 30.7], [0.0, 7.23, 30.47], [4.16, 1.2, 29.82]], "relaxed_positions_A": [[4.16, 11.35, 7.74], [2.08, 4.23, 7.08], [2.08, 2.93, 9.3], [0.0, 1.47, 9.4], [0.0, 11.75, 11.49], [2.08, 4.38, 11.43], [2.08, 2.94, 13.54], [0.0, 1.47, 13.54], [0.0, 0.0, 15.62], [2.08, 4.41, 15.62], [2.08, 2.94, 17.7], [0.0, 1.47, 17.7], [0.0, 0.0, 19.78], [2.08, 4.41, 19.78], [2.08, 2.94, 21.86], [0.0, 1.47, 21.86], [4.16, 11.63, 23.85], [2.08, 4.57, 23.84], [2.08, 2.97, 25.76], [4.16, 1.55, 25.71], [4.16, 0.24, 27.81], [2.08, 3.94, 28.06], [4.16, 5.47, 7.74], [2.08, 10.12, 7.08], [2.08, 8.82, 9.3], [0.0, 7.35, 9.4], [0.0, 5.87, 11.49], [2.08, 10.27, 11.43], [2.08, 8.83, 13.54], [0.0, 7.36, 13.54], [0.0, 5.89, 15.62], [2.08, 10.3, 15.62], [2.08, 8.83, 17.7], [0.0, 7.36, 17.7], [0.0, 5.89, 19.78], [2.08, 10.3, 19.78], [2.08, 8.83, 21.86], [0.0, 7.36, 21.86], [4.16, 6.03, 24.03], [2.08, 10.17, 24.03], [2.08, 8.89, 26.31], [4.16, 7.34, 26.3], [4.16, 5.32, 27.94], [2.08, 10.55, 28.26], [2.08, 4.4, 46.42], [2.08, 10.29, 46.71], [2.08, 7.0, 46.43], [2.08, 0.7, 45.95], [4.16, 9.39, 46.0], [4.16, 3.05, 45.87], [4.16, 5.9, 45.27], [4.16, 11.57, 45.22], [2.08, 7.04, 43.75], [2.08, 1.14, 43.7], [2.09, 9.63, 43.4], [2.08, 3.4, 43.04], [4.16, 0.25, 42.88], [0.0, 5.77, 42.59], [4.16, 8.38, 42.24], [4.16, 2.5, 42.26], [2.08, 9.71, 40.73], [2.08, 3.83, 40.74], [2.08, 0.54, 40.4], [2.08, 6.07, 40.04], [0.0, 2.94, 39.94], [0.0, 8.47, 39.58], [-0.0, 11.08, 39.23], [4.16, 5.17, 39.24], [2.08, 0.57, 37.71], [2.08, 6.47, 37.72], [2.08, 3.18, 37.38], [2.08, 8.7, 37.01], [0.0, 5.57, 36.92], [0.0, 11.1, 36.56], [-0.0, 1.94, 36.21], [4.16, 7.8, 36.22], [2.08, 3.11, 34.66], [2.08, 9.14, 34.7], [2.08, 5.8, 34.47], [2.08, 11.35, 33.94], [4.16, 8.19, 33.91], [-0.0, 1.96, 33.42], [-0.0, 4.57, 33.39], [4.16, 10.44, 33.17], [2.08, 5.7, 31.81], [2.08, 0.0, 31.57], [2.08, 8.36, 31.33], [2.08, 2.15, 30.68], [4.16, 10.73, 30.87], [-0.0, 4.61, 30.72], [0.0, 7.19, 30.44], [4.16, 1.21, 29.82]], "largest_force_eV_per_A": 0.074}, "run_times": ["structure search with the learned potential PET-MAD and D3 (92 atoms): 146 s on 16 vCPUs (Intel Xeon).", "r²SCAN+rVV10 potentials and edges of a bulk crystal in our DFT code, 2 runs (2 to 8 atoms): 13 s each on 16 vCPUs (Intel Xeon).", "HSE06 band edges of a bulk crystal in our DFT code, 2 runs (2 to 8 atoms): 17 to 19 s each on 16 vCPUs (Intel Xeon).", "r²SCAN+rVV10 relaxation of a slab in our DFT code, 3 runs (44 to 92 atoms): 44 to 158 s each on 16 vCPUs (AMD EPYC).", "r²SCAN+rVV10 single point of a slab in our DFT code, 3 runs (44 to 92 atoms): 28 to 103 s each on 16 vCPUs (AMD EPYC)."]}